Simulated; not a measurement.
{"formula": "La2Pt2Si", "space_group": "Immm", "property": "orbital make-up of the electronic states", "method": {"name": "r²SCAN, with Löwdin's projections of the states", "program": "our DFT code", "known_error": "In our tests on 61 crystals, our DFT code and VASP agreed within 0.05 eV on a centre and 1 point on a share nine times in ten, but another choice of orbitals often changes a share by 10 to 60% of itself, and typically moves a centre by 0.1 eV, or by 0.3 for an early metal's d and 0.7 for a metal's p."}, "notes": ["Our DFT code projects the states on free atoms' orbitals, made orthogonal by Löwdin's method, and our own script averages over energy, so counts and shares are approximate.", "A shell's centre is the mean energy of the middle 80% of its filled states, over all its element's atoms, and its marks are the means around their 10% and 90% points. Its count includes its share of the bonds, so a formally empty shell has one too.", "Energies are from the Fermi level, and states are counted down to −12 eV, or −17 for La 5d and Si 3p. A shell may have gaps between its marks, so its centre is a mean and needn't be a level. Weight in a distant band can pull a mark far out, and the centre too.", "Densities of states are of both spins, and are converged to about 5%, except beside narrow peaks and in dips. Those at the Fermi level are averaged over about 0.1 eV, so beside a steep edge they take in its tail.", "The rest of the states lies in shells that aren't named, such as most elements' outer s, or in no orbital, as between the atoms. Most metals' empty p shells aren't projected on, so their neighbours' counts and shares take in part of that weight.", "The d shell of La is wide enough to take in part of the neighbours' states, so its weight in the filled states and at the Fermi level can be too high.", "The f shell of La is empty in the free atom, so its count is mixed in from other states, and its weight in the filled states and at the Fermi level depends much on the projection.", "These states are calculated without spin–orbit coupling, which would split Pt 5d."], "values": {"filled_shells": {"La 5d": {"electrons_per_atom": 2.1, "centre_eV": -2.77, "lower_mark_eV": -6.2, "upper_mark_eV": -0.4}, "La 4f": {"electrons_per_atom": 0.2, "centre_eV": -2.24, "lower_mark_eV": -4.7, "upper_mark_eV": -0.3}, "Pt 5d": {"electrons_per_atom": 8.9, "centre_eV": -3.8, "lower_mark_eV": -5.2, "upper_mark_eV": -2.1}, "Si 3p": {"electrons_per_atom": 3.0, "centre_eV": -2.91, "lower_mark_eV": -5.8, "upper_mark_eV": -0.6}}, "states_at_the_fermi_level_per_eV_per_atom": 0.45, "mean_states_per_eV_per_atom_in_ranges_from_the_fermi_level": {"−1.5 to 0 eV": 0.56, "−0.3 to 0 eV": 0.37, "0 to 0.3 eV": 0.74, "0 to 1.5 eV": 0.81}, "shares_at_the_fermi_level_percent": {"La 5d": 65, "Si 3p": 9, "Pt 5d": 9, "La 4f": 6, "the rest": 11}, "states_at_the_fermi_level_per_eV_per_atom_of_its_element": {"La 5d": 0.72, "La 4f": 0.064, "Pt 5d": 0.1, "Si 3p": 0.21}}, "structure": {"cell": {"a": 4.397, "b": 5.613, "c": 9.03}, "sites": [["La", "4i", 0, 0, 0.3036], ["Pt", "4g", 0, 0.2529, 0], ["Si", "2b", 0, 0.5, 0.5]], "relaxed_in": "r²SCAN", "starting_structure": "a guess, made by putting other elements into a known structure and scaling its cell"}, "ground_state": {"method": "r²SCAN", "program": "our DFT code", "energy_above_hull_meV_per_atom": 133, "magnetic_order": "none"}, "notes_on_the_results": {"notes": ["Within 1.5 eV of the Fermi level the density of states, per eV and atom and averaged over about 0.1 eV, is highest (1.10) at +1.10 eV. Within 1.5 eV of the Fermi level it is lowest (0.34) at −0.15 eV."]}, "run_times": {"this_property": ["Our DFT code, r²SCAN single point with density of states (5 atoms, 9×9×9 k-mesh, 17×17×17 k-mesh for the density of states): 17 s on 16 vCPUs (AMD EPYC)."]}}